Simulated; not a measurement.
{"series": "The ideal strength of zinc-blende crystals in tension along [2 1 0]", "what_changes": "the crystal", "about": "These values are gathered from the members' own records, and the series may have further members that aren't given here. A pair of members is compared in the methods that have both. The methods disagree on it if two put it in opposite orders, each by more than any stated margin, and it's otherwise too close to tell if one is within that margin. Signs are counted likewise. A percentage is null where the mean size is within the margin. Agreement between methods doesn't show that they're right.", "quantities": [{"quantity": "the peak stress, in GPa", "methods_and_checks": ["The ideal strength is the first peak of the true stress against the engineering strain, along a path that keeps the cell's periodicity and the symmetry that the load leaves. It is an upper bound for a crystal with no defects, and real ones usually fail far below it. Each functional followed its own path in VASP 6.6.1 (a patched build), but any value of HSE06's is an estimate from a single point. On the cases calculated so far, the main method missed its check against published measurements, most of them taken from abstracts or at second hand: the limit in tension should be at least the strength of the best whiskers, nanowires and sheets, and was 2.4 times that at the median of 31 axes. But it was over 10% below in 5, mostly fcc metals along [1 1 0], whose measurements are themselves doubtful. Over all, the order was right in 84% of the pairs whose measurements differ by over 30%."], "members": [{"member": "zinc-blende BAs", "r2SCAN": 35.7, "PBEsol": 34.7, "RPBE": 31.7, "HSE06": 39.7}, {"member": "zinc-blende AlAs", "r2SCAN": 17.0, "PBEsol": 13.6, "RPBE": 14.3, "HSE06": 18.0}, {"member": "zinc-blende SiC", "r2SCAN": 61.4, "PBEsol": 57.6, "RPBE": 54.7, "HSE06": 63.9}, {"member": "zinc-blende GaAs", "note": "HSE06's estimate is rough, since on its coarser k-mesh the same estimate of r²SCAN's own stress is 9% off.", "r2SCAN": 14.6, "PBEsol": 12.7, "RPBE": 11.6, "HSE06": 15.1}, {"member": "zinc-blende GaSb", "note": "HSE06's estimate is rough, since on its coarser k-mesh the same estimate of r²SCAN's own stress is 20% off.", "r2SCAN": 10.0, "PBEsol": 8.42, "RPBE": 8.09, "HSE06": 10.8}, {"member": "zinc-blende CdTe", "note": "HSE06's estimate is rough, since on its coarser k-mesh the same estimate of r²SCAN's own stress is 6% off.", "r2SCAN": 5.5, "PBEsol": 5.56, "RPBE": 4.91, "HSE06": 6.41}, {"member": "zinc-blende InP", "note": "HSE06's estimate is rough, since on its coarser k-mesh the same estimate of r²SCAN's own stress is 6% off.", "r2SCAN": 12.5, "PBEsol": 11.3, "RPBE": 10.8, "HSE06": 14.7}, {"member": "zinc-blende InAs", "note": "HSE06's estimate is rough, since on its coarser k-mesh the same estimate of r²SCAN's own stress is 8% off.", "r2SCAN": 10.1, "PBEsol": 8.82, "RPBE": 8.5, "HSE06": 10.9}], "agreement": {"margin": 0.2, "all methods": {"on_each_member's_sign": {"agree": 8, "disagree": 0}, "on_each_pair's_order": {"agree": 27, "disagree": 0, "too_close_to_tell": 1}}, "PBEsol against r2SCAN": {"on_each_member's_sign": {"agree": 8, "disagree": 0}, "on_each_pair's_order": {"agree": 27, "disagree": 0, "too_close_to_tell": 1}, "mean_difference": -1.76, "mean_absolute_difference_as_percent_of_the_mean_size": 8.5, "mean_absolute_difference_in_changes_between_members_as_percent_of_their_mean_size": 7.6}, "RPBE against r2SCAN": {"on_each_member's_sign": {"agree": 8, "disagree": 0}, "on_each_pair's_order": {"agree": 27, "disagree": 0, "too_close_to_tell": 1}, "mean_difference": -2.77, "mean_absolute_difference_as_percent_of_the_mean_size": 13.3, "mean_absolute_difference_in_changes_between_members_as_percent_of_their_mean_size": 11.0}, "HSE06 against r2SCAN": {"on_each_member's_sign": {"agree": 8, "disagree": 0}, "on_each_pair's_order": {"agree": 27, "disagree": 0, "too_close_to_tell": 1}, "mean_difference": 1.59, "mean_absolute_difference_as_percent_of_the_mean_size": 7.6, "mean_absolute_difference_in_changes_between_members_as_percent_of_their_mean_size": 6.9}}}, {"quantity": "the strain at the peak, in per cent", "methods_and_checks": ["The ideal strength is the first peak of the true stress against the engineering strain, along a path that keeps the cell's periodicity and the symmetry that the load leaves. It is an upper bound for a crystal with no defects, and real ones usually fail far below it. Each functional followed its own path in VASP 6.6.1 (a patched build), but any value of HSE06's is an estimate from a single point. On the cases calculated so far, the main method missed its check against published measurements, most of them taken from abstracts or at second hand: the limit in tension should be at least the strength of the best whiskers, nanowires and sheets, and was 2.4 times that at the median of 31 axes. But it was over 10% below in 5, mostly fcc metals along [1 1 0], whose measurements are themselves doubtful. Over all, the order was right in 84% of the pairs whose measurements differ by over 30%."], "members": [{"member": "zinc-blende BAs", "r2SCAN": 22.5, "PBEsol": 22.5, "RPBE": 22.5}, {"member": "zinc-blende AlAs", "r2SCAN": 27.5, "PBEsol": 21.0, "RPBE": 26.4}, {"member": "zinc-blende SiC", "r2SCAN": 27.5, "PBEsol": 30.0, "RPBE": 27.5}, {"member": "zinc-blende GaAs", "note": "HSE06's estimate is rough, since on its coarser k-mesh the same estimate of r²SCAN's own stress is 9% off.", "r2SCAN": 25.0, "PBEsol": 21.0, "RPBE": 25.0}, {"member": "zinc-blende GaSb", "note": "HSE06's estimate is rough, since on its coarser k-mesh the same estimate of r²SCAN's own stress is 20% off.", "r2SCAN": 22.5, "PBEsol": 18.9, "RPBE": 25.0}, {"member": "zinc-blende CdTe", "note": "HSE06's estimate is rough, since on its coarser k-mesh the same estimate of r²SCAN's own stress is 6% off.", "r2SCAN": 25.0, "PBEsol": 22.5, "RPBE": 27.5}, {"member": "zinc-blende InP", "note": "HSE06's estimate is rough, since on its coarser k-mesh the same estimate of r²SCAN's own stress is 6% off.", "r2SCAN": 25.0, "PBEsol": 21.0, "RPBE": 27.5}, {"member": "zinc-blende InAs", "note": "HSE06's estimate is rough, since on its coarser k-mesh the same estimate of r²SCAN's own stress is 8% off.", "r2SCAN": 24.0, "PBEsol": 20.0, "RPBE": 27.5}], "agreement": {"margin": 2.0, "all methods": {"on_each_member's_sign": {"agree": 8, "disagree": 0}, "on_each_pair's_order": {"agree": 5, "disagree": 2, "too_close_to_tell": 21}}, "PBEsol against r2SCAN": {"on_each_member's_sign": {"agree": 8, "disagree": 0}, "on_each_pair's_order": {"agree": 10, "disagree": 0, "too_close_to_tell": 18}, "mean_difference": -2.76, "mean_absolute_difference_as_percent_of_the_mean_size": 13.6, "mean_absolute_difference_in_changes_between_members_as_percent_of_their_mean_size": 139.5}, "RPBE against r2SCAN": {"on_each_member's_sign": {"agree": 8, "disagree": 0}, "on_each_pair's_order": {"agree": 9, "disagree": 0, "too_close_to_tell": 19}, "mean_difference": 1.24, "mean_absolute_difference_as_percent_of_the_mean_size": 6.1, "mean_absolute_difference_in_changes_between_members_as_percent_of_their_mean_size": 86.8}}}]}